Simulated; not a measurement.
{"formula": "Sc3Mn3Ge2Si", "space_group": "P-62m", "property": "magnetic ground state among collinear orders", "method": {"name": "r²SCAN", "program": "dft", "known_error": "On metals of V to Ni other than oxides and halides in our tests, it told rightly whether a magnet has a net moment or is an antiferromagnet in 82 of 96, made strong magnets' net moments 14% too large on average, and gave moments to 13 of 22 that have no magnetic order. Its competing phases and elements may have used any of our builds. Put on one zero, their energies agreed within 0.13 meV per atom in nine of ten, but about one magnetic run in fifty ended in another state."}, "notes": ["The moments are spins alone, and a site's is that within a sphere whose radius is about 0.4 of its atom's shortest bond.", "Plain r²SCAN's moments in the antiferromagnetic metals that we tested were about right where the measured ones are large, but 1 to 2 μB too high where those are about 2 μB or less. Plain r²SCAN also gives moments, small or large, to many metals that have no magnetic order.", "r²SCAN's large moments on Mn made several metals' volumes over 5% too large in our tests."], "caution": "Some of these results are doubtful; see the notes after them.", "structure": {"cell": {"a": 6.671, "c": 3.944}, "sites": [["Sc", "3f", 0.418, 0, 0], ["Mn", "3g", 0.7644, 0, 0.5], ["Ge", "2d", "1/3", "2/3", 0.5], ["Si", "1a", 0, 0, 0]], "relaxed_in": "r²SCAN", "starting_structure": "a guess, made by putting other elements into another crystal's structure, and relaxing or resizing it with learned potentials"}, "values": {"magnetic_order": "antiferromagnetic", "kind_of_order_is_decided_in_this_method": true, "net_moment_μB_per_formula_unit": 0.0, "site_moments_μB": {"Sc": [0.24, -0.24, 0.06, -0.06, 0.0], "Mn": [3.44, -3.44, 3.4, -3.4], "Ge": [0.06, -0.06, 0.0]}, "list_of_orders": [{"order": "the ground state's order (spins opposed in 2/3 of the Mn–Mn pairs at 2.81 Å, none at 3.87 Å and 1/3 at 4.54 Å)", "energy_meV_per_magnetic_atom": -44}, {"order": "spins opposed in 2/3 of the Mn–Mn pairs at 2.81 Å, none at 3.87 Å and 2/3 at 4.54 Å", "energy_meV_per_magnetic_atom": -8.9}, {"order": "spins opposed in none of the Mn–Mn pairs at 2.81 Å, all at 3.87 Å and 2/3 at 4.54 Å", "energy_meV_per_magnetic_atom": -7.7}, {"order": "parallel spins", "energy_meV_per_magnetic_atom": 0}]}, "ground_state": {"method": "r²SCAN", "program": "dft", "energy_above_hull_meV_per_atom": 0}, "notes_on_the_results": {"notes": ["By their coarse meshes of k-points, the list's energies can be several meV off.", "Spins are opposed in 2/3 of the Mn–Mn pairs at 2.72 Å and in none at 3.94 Å. The spins form (100) layers 1.4 to 3.1 Å apart, three up and three down.", "This is the lowest state found from nine collinear starts. The list's distances and energies, per Mn, are from rougher runs with fewer k-points, on the structure relaxed from parallel spins. With the two compared states relaxed and with the full k-points, this state lies 63 meV per Mn below parallel spins. The list leaves out further states, from +24 up.", "By our own fit to the orders' energies, the couplings compete. So a non-collinear order, which this search leaves out, may be lower.", "In its magnetic order, a distortion strains the crystal by up to 0.4% and shifts atoms by up to 0.03 Å, which is averaged out in the structure that is given."]}}